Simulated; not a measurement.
{"series": "added Br (1 for each (1×1) cell), on bare (100) faces of the class: metallic nitride", "what_changes": "the material, and with it the slab's cell and thickness", "about": "These values are gathered from the members' own records, and the series may have further members that aren't given here. A pair of members is compared in the methods that have both. The methods disagree on it if two put it in opposite orders, each by more than any stated margin, and it's otherwise too close to tell if one is within that margin. Signs are counted likewise. A percentage is null where the mean size is within the margin. Agreement between methods doesn't show that they're right.", "quantities": [{"quantity": "the mean energy of 1/2 Br₂(g) → Br(surface), in eV", "methods_and_checks": ["r²SCAN+rVV10, on the lowest structures that a search on learned potentials and DFT's relaxations found. A mean or a change counts from the starting surface. RPBE and rev-vdW-DF2 are single points on the r²SCAN+rVV10 structures and lattice, and of those only rev-vdW-DF2 has dispersion. The cell keeps the untreated lattice, so a modified layer can be strained. Energies have no zero-point, thermal or spin–orbit terms, and none is a barrier. These values haven't been checked against measurements."], "members": [{"member": "bare HfN(100), at 9.8 per nm²", "note": "The added atoms lie on the surface, and break none of its back bonds. Its own record lists a doubt.", "r²SCAN+rVV10": -2.69, "RPBE": -1.8, "rev-vdW-DF2": -2.33}, {"member": "bare NbN(100), at 10.3 per nm²", "note": "Back bonds broken in the cell: 5. Added atoms that lie beneath a neighbour: 0. Atoms other than H, N, O, S and halogens that lie over 1.2 Å from the starting places that they best match: 1 Nb (up to 5.4 Å; 1 lifted by over 1.5 Å, and at most 2.5). New bonds among the surface's own atoms: 1 Nb–N. Its own record lists a doubt.", "r²SCAN+rVV10": -1.8, "RPBE": -1.07, "rev-vdW-DF2": -1.58}, {"member": "bare TiN(100), at 11.2 per nm²", "note": "Back bonds broken in the cell: 5. Added atoms that lie beneath a neighbour: 2. Atoms other than H, N, O, S and halogens that lie over 1.2 Å from the starting places that they best match: 1 Ti (up to 6.4 Å; 1 lifted by over 1.5 Å, and at most 4.5).", "r²SCAN+rVV10": -1.61, "RPBE": -1.05, "rev-vdW-DF2": -1.36}, {"member": "bare VN(100), at 11.9 per nm²", "note": "Back bonds broken in the cell: 14. Added atoms that lie beneath a neighbour: 1. Atoms other than H, N, O, S and halogens that lie over 1.2 Å from the starting places that they best match: 2 V (up to 5.2 Å; 2 lifted by over 1.5 Å, and at most 4.0). New bonds among the surface's own atoms: 4 V–N. Its own record lists a doubt.", "r²SCAN+rVV10": -1.25, "RPBE": -0.64, "rev-vdW-DF2": -0.97}, {"member": "bare ZrN(100), at 9.5 per nm²", "note": "The added atoms lie on the surface, and break none of its back bonds.", "r²SCAN+rVV10": -2.45, "RPBE": -1.58, "rev-vdW-DF2": -2.13}], "agreement": {"margin": 0.03, "all methods": {"on_each_member's_sign": {"agree": 5, "disagree": 0}, "on_each_pair's_order": {"agree": 9, "disagree": 0, "too_close_to_tell": 1}}, "RPBE against r²SCAN+rVV10": {"on_each_member's_sign": {"agree": 5, "disagree": 0}, "on_each_pair's_order": {"agree": 9, "disagree": 0, "too_close_to_tell": 1}, "mean_difference": 0.732, "mean_absolute_difference_as_percent_of_the_mean_size": 37.3, "mean_absolute_difference_in_changes_between_members_as_percent_of_their_mean_size": 24.7}, "rev-vdW-DF2 against r²SCAN+rVV10": {"on_each_member's_sign": {"agree": 5, "disagree": 0}, "on_each_pair's_order": {"agree": 10, "disagree": 0}, "mean_difference": 0.286, "mean_absolute_difference_as_percent_of_the_mean_size": 14.6, "mean_absolute_difference_in_changes_between_members_as_percent_of_their_mean_size": 9.4}}}, {"quantity": "the change of the work function, in eV", "methods_and_checks": [{"for": ["bare HfN(100), at 9.8 per nm²", "bare ZrN(100), at 9.5 per nm²"], "about": "r²SCAN+rVV10, on the lowest structures that a search on learned potentials and DFT's relaxations found. A mean or a change counts from the starting surface. RPBE and rev-vdW-DF2 are single points on the r²SCAN+rVV10 structures and lattice, and of those only rev-vdW-DF2 has dispersion. The cell keeps the untreated lattice, so a modified layer can be strained. Energies have no zero-point, thermal or spin–orbit terms, and none is a barrier. These values haven't been checked against measurements."}, {"for": ["bare NbN(100), at 10.3 per nm²", "bare TiN(100), at 11.2 per nm²", "bare VN(100), at 11.9 per nm²"], "about": "r²SCAN+rVV10, on the lowest structures that a search on learned potentials and DFT's relaxations found. A mean or a change counts from the starting surface. RPBE and rev-vdW-DF2 are single points on the r²SCAN+rVV10 structures and lattice, and of those only rev-vdW-DF2 has dispersion. The cell keeps the untreated lattice, so a modified layer can be strained. Energies have no zero-point, thermal or spin–orbit terms, and none is a barrier. These values haven't been checked against measurements. A rebuilt layer's shift of levels depends on the structure that its search ended in, which all the methods share. In 76 such layers a second search moved it by a mean 22% (0.24 eV) in r²SCAN+rVV10, and by up to 2 eV, with a change of sign. It moved 78 plain overlayers' shifts by a mean 4%, and seven of those by 0.05 to 0.5 eV."}], "members": [{"member": "bare HfN(100), at 9.8 per nm²", "note": "Its own record lists a doubt.", "r²SCAN+rVV10": 2.84, "RPBE": 2.8, "rev-vdW-DF2": 2.5}, {"member": "bare NbN(100), at 10.3 per nm²", "note": "Its own record lists a doubt.", "r²SCAN+rVV10": 2.65, "RPBE": 2.54, "rev-vdW-DF2": 2.26}, {"member": "bare TiN(100), at 11.2 per nm²", "r²SCAN+rVV10": 3.02, "RPBE": 2.94, "rev-vdW-DF2": 2.64}, {"member": "bare VN(100), at 11.9 per nm²", "note": "Its own record lists a doubt.", "r²SCAN+rVV10": 2.68, "RPBE": 2.2, "rev-vdW-DF2": 1.84}, {"member": "bare ZrN(100), at 9.5 per nm²", "r²SCAN+rVV10": 3.26, "RPBE": 3.15, "rev-vdW-DF2": 2.86}], "agreement": {"margin": 0.03, "all methods": {"on_each_member's_sign": {"agree": 5, "disagree": 0}, "on_each_pair's_order": {"agree": 9, "disagree": 0, "too_close_to_tell": 1}}, "RPBE against r²SCAN+rVV10": {"on_each_member's_sign": {"agree": 5, "disagree": 0}, "on_each_pair's_order": {"agree": 9, "disagree": 0, "too_close_to_tell": 1}, "mean_difference": -0.164, "mean_absolute_difference_as_percent_of_the_mean_size": 5.7, "mean_absolute_difference_in_changes_between_members_as_percent_of_their_mean_size": 58.3}, "rev-vdW-DF2 against r²SCAN+rVV10": {"on_each_member's_sign": {"agree": 5, "disagree": 0}, "on_each_pair's_order": {"agree": 9, "disagree": 0, "too_close_to_tell": 1}, "mean_difference": -0.47, "mean_absolute_difference_as_percent_of_the_mean_size": 16.3, "mean_absolute_difference_in_changes_between_members_as_percent_of_their_mean_size": 65.4}}}]}